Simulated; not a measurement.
{"material": "Cmcm FeAl₆(001) on P-3m1 SbTe(0001)", "family": "metals on semiconductors and insulators", "design": {"substrate": "SbTe", "film": "FeAl6", "fit": 1}, "method": "Our DFT code. r²SCAN+rVV10 with PAW at 480 eV and a dipole correction, on two stoichiometric slabs that meet at one interface, in vacuum. A metal's slab is about 12 Å thick, and another's about 18 to 22 Å, or less in the densest crystals. The learned potential PET-MAD, with D3, thins the strained film, relaxes each slab's far face, and searches the placings of a few stored endings. It moves a magnetic metal, and some other magnets, only as a whole, and those thin as a usual metal does. For up to three pairs of endings, DFT then relaxes up to 6 Å on each side of the interface, with the rest of the film rigid, and the same atoms of each slab alone. The values are those of the pair with the highest work of separation less the cost of its two cuts, which is the potential's less what the bare slabs gain in DFT. Band edges are the unstrained bulk crystals' in HSE06, plus spin–orbit shifts from r²SCAN in VASP where an element is as heavy as Cu (in a magnet, only with Se, Br, Te or I). They are lined up by the atoms' potentials in each slab's middle, and followed to the interface along any field there. Where a metal's carriers enter r²SCAN's own bands, they are read just behind the relaxed atoms. The crystals were relaxed once beforehand in VASP's r²SCAN+rVV10, and PET-MAD ranked their faces.", "check_against_measurements": {"summary": "The barriers were compared with published measurements on 249 pairs, whatever face was measured and with a pair's two barriers related by its measured gap, and were 0.45 eV off for electrons and 0.53 for holes (root mean square), with the largest misses on wide gaps. Their differences between two substrates under one metal beat predicting none, though for electrons only narrowly without the gaps of over 5 eV, but those between two metals on one substrate didn't: they were 0.44 eV off against 0.38, though 70% of those measured at 0.2 eV or more had the right sign. The works were compared with those of 62 pairs, mostly from liquid drops on ceramics or glass and then raised by 28% (the median by which the solid metals' calculated surface energies exceed their liquids' measured surface tensions), and were 0.76 J/m² too high on average, most of all on nitrides, SiC and diamond, and their differences were worse than predicting none (1.04 against 0.54 J/m²). The dipole is unchecked. Where two metals' barriers were calculated to differ by 0.65 eV or more, the measured difference was typically a third of that, so a ranking of metals is the calculation's, and may not hold in real contacts. The 25 electron barriers that were calculated at 0.6 eV or less, with 1.5 eV or more for holes, were 0.5 eV too low on average. About a fifth of the library was added after this comparison: most of its magnets, ordered alloys and semimetals, every crystal of over 24 atoms, and those with Pr, Nd or a noble gas. Eleven electron barriers with those metals, seven of them Cr's, were then 0.77 eV off, or 0.43 without Cr on BN, which was 2.2 eV too low. Three more were stopped unfinished.", "properties": {"electron barrier": {"bar": "missed, with an error in a change of substrate of 0.63 eV, against a bar of 0.40 and 1.31 for predicting no change", "least_change_taken_as_resolved": "0.65 eV"}, "hole barrier": {"bar": "missed, with an error in a change of substrate of 0.80 eV, against a bar of 0.40 and 1.71 for predicting no change", "least_change_taken_as_resolved": "0.8 eV"}}, "failed": {"a barrier's change between two metals on one substrate": "an error of 0.44 eV, against a bar of 0.40 and 0.38 for predicting no change", "work of separation": "an error in a change of 1.04 J/m², against a bar of 0.45 and 0.54 for predicting no change"}}, "known_limit": "Against measurements of liquid metals on crystals with a gap, this method's works of separation did worse than predicting no change. They are those of ideal, clean faces, and can be many times the measured ones, above all on diamond, SiC and nitrides.", "no_result": "The band edges of bulk SbTe couldn't be calculated, so no DFT was run on the interface. The electrons did not reach self-consistency.", "run_times": ["r²SCAN+rVV10 potentials and edges of a bulk crystal in our DFT code (12 atoms): 6 s on 16 vCPUs (AMD EPYC).", "HSE06 band edges of a bulk crystal in our DFT code (12 atoms): 38 s on 16 vCPUs (AMD EPYC).", "a step, with no result: 763 s on 16 vCPUs (AMD EPYC).", "structure search with the learned potential PET-MAD and D3 (156 atoms): 266 s on 16 vCPUs (AMD EPYC)."]}